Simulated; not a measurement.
{"series": "Wet etching by OH⁻, with 3 further water molecules: Si–Si bonds of a centre with H in cages cut from silicon", "what_changes": "the site", "about": "These values are gathered from the members' own records, and the series may have further members that aren't given here. A pair of members is compared in the methods that have both. The methods disagree on it if two put it in opposite orders, each by more than any stated margin, and it's otherwise too close to tell if one is within that margin. Signs are counted likewise. A percentage is null where the mean size is within the margin. Agreement between methods doesn't show that they're right.", "quantities": [{"quantity": "the free-energy barrier at 25 °C, in kJ/mol, as the largest rise from the separate reactants, their complex or an intermediate", "methods_and_checks": ["Each cluster is a free molecule, whose name gives the bond that breaks after a dash, or as atoms 1 and 2 of its SMILES, and one step's rate isn't a film's etch rate. The functionals' values are def2-TZVPD single points by PySCF 2.15.1, in SMD water unless another continuum is named, on B3LYP-D4's structures, which a learned potential proposed, and with B3LYP-D4's vibrations. Any CCSD(T) is Psi4 1.11's DLPNO, with MP2's correction to the basis limit and ωB97M-V's solvation. The separate reactants are the cluster alone, and the etchant with its waters, each at 1 mol/L but for water, which is pure. Every method's barrier is along the path whose top is the lowest found by ωB97M-V, though it may start from a minimum beside that path, and every method's highest free energy is on that same path, which needn't be the lowest by the other methods. These calculations missed their check against measurements. ωB97M-V's barriers are 13 kJ/mol (17%) off on average for molecules in water, and order 49 of 53 clearly different pairs rightly, but its differences are about as far off as the measured ones are large. Against films' etch rates it's 27 kJ/mol (30%) off for Si, Ge and their compounds, and 44 (54%) too low for metals' oxides. It orders only 24 of 35 clear pairs of films rightly, and wrongly makes nitride faster than silica in dilute HF, and Ge slower than Si in H₂O₂.", "Water's own path also runs in such a bath, so a barrier above water's doesn't mean that this etchant slows the step."], "members": [{"member": "SiH–Si at a corner of a ten-atom cage cut from silicon and capped with H, as on a (111) face", "note": "Associative.", "ωB97M-V": 56.9, "PBE0-D3(BJ)": 60.0, "r²SCAN-D4": 55.9, "LC-ωPBE-D3(BJ)": 76.2, "ωB97M-V in C-PCM": 54.5}, {"member": "SiH₂–Si on an edge of a ten-atom cage cut from silicon and capped with H, as on a (100) face", "note": "Associative.", "ωB97M-V": 50.3, "PBE0-D3(BJ)": 57.7, "r²SCAN-D4": 52.5, "LC-ωPBE-D3(BJ)": 67.5, "ωB97M-V in C-PCM": 45.2}, {"member": "SiH–Si across the dimer of a nine-atom cage cut from Si(100) and capped with H", "note": "Associative.", "ωB97M-V": 48.5, "PBE0-D3(BJ)": 52.9, "r²SCAN-D4": 48.5, "LC-ωPBE-D3(BJ)": 62.4, "ωB97M-V in C-PCM": 42.8}, {"member": "SiH–Si under the dimer of a nine-atom cage cut from Si(100) and capped with H", "note": "Associative.", "ωB97M-V": 49.3, "PBE0-D3(BJ)": 54.3, "r²SCAN-D4": 50.5, "LC-ωPBE-D3(BJ)": 70.8, "ωB97M-V in C-PCM": 44.6}], "agreement": {"margin": 4.0, "all methods": {"on_each_member's_sign": {"agree": 4, "disagree": 0}, "on_each_pair's_order": {"agree": 2, "disagree": 0, "too_close_to_tell": 4}}, "PBE0-D3(BJ) against ωB97M-V": {"on_each_member's_sign": {"agree": 4, "disagree": 0}, "on_each_pair's_order": {"agree": 2, "disagree": 0, "too_close_to_tell": 4}, "mean_difference": 4.98, "mean_absolute_difference_as_percent_of_the_mean_size": 9.7, "mean_absolute_difference_in_changes_between_members_as_percent_of_their_mean_size": 51.5}, "r²SCAN-D4 against ωB97M-V": {"on_each_member's_sign": {"agree": 4, "disagree": 0}, "on_each_pair's_order": {"agree": 2, "disagree": 0, "too_close_to_tell": 4}, "mean_difference": 0.6, "mean_absolute_difference_as_percent_of_the_mean_size": 2.1, "mean_absolute_difference_in_changes_between_members_as_percent_of_their_mean_size": 41.2}, "LC-ωPBE-D3(BJ) against ωB97M-V": {"on_each_member's_sign": {"agree": 4, "disagree": 0}, "on_each_pair's_order": {"agree": 3, "disagree": 0, "too_close_to_tell": 3}, "mean_difference": 18.0, "mean_absolute_difference_as_percent_of_the_mean_size": 35.1, "mean_absolute_difference_in_changes_between_members_as_percent_of_their_mean_size": 95.0}, "ωB97M-V in C-PCM against ωB97M-V": {"on_each_member's_sign": {"agree": 4, "disagree": 0}, "on_each_pair's_order": {"agree": 3, "disagree": 0, "too_close_to_tell": 3}, "mean_difference": -4.47, "mean_absolute_difference_as_percent_of_the_mean_size": 8.7, "mean_absolute_difference_in_changes_between_members_as_percent_of_their_mean_size": 39.3}}}, {"quantity": "the path's highest free energy above the separate reactants at 25 °C, in kJ/mol", "methods_and_checks": ["Each cluster is a free molecule, whose name gives the bond that breaks after a dash, or as atoms 1 and 2 of its SMILES, and one step's rate isn't a film's etch rate. The functionals' values are def2-TZVPD single points by PySCF 2.15.1, in SMD water unless another continuum is named, on B3LYP-D4's structures, which a learned potential proposed, and with B3LYP-D4's vibrations. Any CCSD(T) is Psi4 1.11's DLPNO, with MP2's correction to the basis limit and ωB97M-V's solvation. The separate reactants are the cluster alone, and the etchant with its waters, each at 1 mol/L but for water, which is pure. Every method's barrier is along the path whose top is the lowest found by ωB97M-V, though it may start from a minimum beside that path, and every method's highest free energy is on that same path, which needn't be the lowest by the other methods. These calculations missed their check against measurements. ωB97M-V's barriers are 13 kJ/mol (17%) off on average for molecules in water, and order 49 of 53 clearly different pairs rightly, but its differences are about as far off as the measured ones are large. Against films' etch rates it's 27 kJ/mol (30%) off for Si, Ge and their compounds, and 44 (54%) too low for metals' oxides. It orders only 24 of 35 clear pairs of films rightly, and wrongly makes nitride faster than silica in dilute HF, and Ge slower than Si in H₂O₂.", "Water's own path also runs in such a bath, so a barrier above water's doesn't mean that this etchant slows the step."], "members": [{"member": "SiH–Si at a corner of a ten-atom cage cut from silicon and capped with H, as on a (111) face", "ωB97M-V": 56.9, "PBE0-D3(BJ)": 60.0, "r²SCAN-D4": 55.9, "LC-ωPBE-D3(BJ)": 76.2, "ωB97M-V in C-PCM": 54.5}, {"member": "SiH₂–Si on an edge of a ten-atom cage cut from silicon and capped with H, as on a (100) face", "ωB97M-V": 50.3, "PBE0-D3(BJ)": 57.7, "r²SCAN-D4": 52.5, "LC-ωPBE-D3(BJ)": 67.5, "ωB97M-V in C-PCM": 45.2}, {"member": "SiH–Si across the dimer of a nine-atom cage cut from Si(100) and capped with H", "ωB97M-V": 48.5, "PBE0-D3(BJ)": 52.9, "r²SCAN-D4": 48.5, "LC-ωPBE-D3(BJ)": 62.4, "ωB97M-V in C-PCM": 42.8}, {"member": "SiH–Si under the dimer of a nine-atom cage cut from Si(100) and capped with H", "ωB97M-V": 49.3, "PBE0-D3(BJ)": 54.3, "r²SCAN-D4": 50.5, "LC-ωPBE-D3(BJ)": 70.8, "ωB97M-V in C-PCM": 44.6}], "agreement": {"margin": 4.0, "all methods": {"on_each_member's_sign": {"agree": 4, "disagree": 0}, "on_each_pair's_order": {"agree": 2, "disagree": 0, "too_close_to_tell": 4}}, "PBE0-D3(BJ) against ωB97M-V": {"on_each_member's_sign": {"agree": 4, "disagree": 0}, "on_each_pair's_order": {"agree": 2, "disagree": 0, "too_close_to_tell": 4}, "mean_difference": 4.98, "mean_absolute_difference_as_percent_of_the_mean_size": 9.7, "mean_absolute_difference_in_changes_between_members_as_percent_of_their_mean_size": 51.5}, "r²SCAN-D4 against ωB97M-V": {"on_each_member's_sign": {"agree": 4, "disagree": 0}, "on_each_pair's_order": {"agree": 2, "disagree": 0, "too_close_to_tell": 4}, "mean_difference": 0.6, "mean_absolute_difference_as_percent_of_the_mean_size": 2.1, "mean_absolute_difference_in_changes_between_members_as_percent_of_their_mean_size": 41.2}, "LC-ωPBE-D3(BJ) against ωB97M-V": {"on_each_member's_sign": {"agree": 4, "disagree": 0}, "on_each_pair's_order": {"agree": 3, "disagree": 0, "too_close_to_tell": 3}, "mean_difference": 18.0, "mean_absolute_difference_as_percent_of_the_mean_size": 35.1, "mean_absolute_difference_in_changes_between_members_as_percent_of_their_mean_size": 95.0}, "ωB97M-V in C-PCM against ωB97M-V": {"on_each_member's_sign": {"agree": 4, "disagree": 0}, "on_each_pair's_order": {"agree": 3, "disagree": 0, "too_close_to_tell": 3}, "mean_difference": -4.47, "mean_absolute_difference_as_percent_of_the_mean_size": 8.7, "mean_absolute_difference_in_changes_between_members_as_percent_of_their_mean_size": 39.3}}}]}